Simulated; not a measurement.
{"series": "added HX (5.4 per nm², or 7/9 for each (1×1) cell of the unreconstructed face), on bare α-MoO₃(010)", "what_changes": "the halogen X", "about": "These values are gathered from the members' own records, and the series may have further members that aren't given here. A pair of members is compared in the methods that have both. The methods disagree on it if two put it in opposite orders, each by more than any stated margin, and it's otherwise too close to tell if one is within that margin. Signs are counted likewise. A percentage is null where the mean size is within the margin. Agreement between methods doesn't show that they're right.", "quantities": [{"quantity": "the mean energy of HX(g) → HX(surface, split or whole), in eV", "methods_and_checks": ["r²SCAN+rVV10, on the lowest structures that a search on learned potentials and DFT's relaxations found. A mean or a change counts from the starting surface. RPBE, rev-vdW-DF2 and HSE06 are single points on the r²SCAN+rVV10 structures and lattice, and of those only rev-vdW-DF2 has dispersion. The cell keeps the untreated lattice, so a modified layer can be strained. Energies have no zero-point, thermal or spin–orbit terms, and none is a barrier. These values haven't been checked against measurements."], "members": [{"member": "F", "note": "Back bonds broken in the cell: 7. Added atoms that lie beneath a neighbour, other than H on N, O or a halogen: 2. Atoms other than H, N, O, S and halogens that lie over 1.2 Å from the starting places that they best match: 1 Mo (up to 3.4 Å; 1 lifted by over 1.5 Å, and at most 3.1). Still whole: 0 of the 7 HF. Formed, and still on the surface: 1 H₂O and 1 H₃O⁺.", "r²SCAN+rVV10": -0.6, "RPBE": -0.3, "rev-vdW-DF2": -0.49, "HSE06": -0.41}, {"member": "Cl", "note": "Back bonds broken in the cell: 7. Added atoms that lie beneath a neighbour, other than H on N, O or a halogen: 1. Atoms other than H, N, O, S and halogens that lie over 1.2 Å from the starting places that they best match: 3 Mo (up to 4.9 Å; 3 lifted by over 1.5 Å, and at most 4.2). Still whole: 0 of the 7 HCl. Formed, and still on the surface: 1 H₂O and 1 H₃O⁺.", "r²SCAN+rVV10": -0.34, "RPBE": -0.12, "rev-vdW-DF2": -0.32, "HSE06": -0.22}, {"member": "Br", "note": "Back bonds broken in the cell: 7. Added atoms that lie beneath a neighbour, other than H on N, O or a halogen: 1. Atoms other than H, N, O, S and halogens that lie over 1.2 Å from the starting places that they best match: 3 Mo (up to 4.7 Å; 3 lifted by over 1.5 Å, and at most 4.2). Still whole: 0 of the 7 HBr. Formed, and still on the surface: 1 H₂O and 1 H₃O⁺.", "r²SCAN+rVV10": -0.43, "RPBE": -0.16, "rev-vdW-DF2": -0.41, "HSE06": -0.27}], "agreement": {"margin": 0.03, "all methods": {"on_each_member's_sign": {"agree": 3, "disagree": 0}, "on_each_pair's_order": {"agree": 3, "disagree": 0}}, "RPBE against r²SCAN+rVV10": {"on_each_member's_sign": {"agree": 3, "disagree": 0}, "on_each_pair's_order": {"agree": 3, "disagree": 0}, "mean_difference": 0.263, "mean_absolute_difference_as_percent_of_the_mean_size": 57.7, "mean_absolute_difference_in_changes_between_members_as_percent_of_their_mean_size": 30.8}, "rev-vdW-DF2 against r²SCAN+rVV10": {"on_each_member's_sign": {"agree": 3, "disagree": 0}, "on_each_pair's_order": {"agree": 3, "disagree": 0}, "mean_difference": 0.05, "mean_absolute_difference_as_percent_of_the_mean_size": 10.9, "mean_absolute_difference_in_changes_between_members_as_percent_of_their_mean_size": 34.6}, "HSE06 against r²SCAN+rVV10": {"on_each_member's_sign": {"agree": 3, "disagree": 0}, "on_each_pair's_order": {"agree": 3, "disagree": 0}, "mean_difference": 0.157, "mean_absolute_difference_as_percent_of_the_mean_size": 34.3, "mean_absolute_difference_in_changes_between_members_as_percent_of_their_mean_size": 26.9}}}, {"quantity": "the rise of the vacuum level over the slab's inside, in eV", "methods_and_checks": ["r²SCAN+rVV10, on the lowest structures that a search on learned potentials and DFT's relaxations found. A mean or a change counts from the starting surface. RPBE, rev-vdW-DF2 and HSE06 are single points on the r²SCAN+rVV10 structures and lattice, and of those only rev-vdW-DF2 has dispersion. The cell keeps the untreated lattice, so a modified layer can be strained. Energies have no zero-point, thermal or spin–orbit terms, and none is a barrier. These values haven't been checked against measurements. A rebuilt layer's shift of levels depends on the structure that its search ended in, which all the methods share. In 76 such layers a second search moved it by a mean 22% (0.24 eV) in r²SCAN+rVV10, and by up to 2 eV, with a change of sign. It moved 78 plain overlayers' shifts by a mean 4%, and seven of those by 0.05 to 0.5 eV."], "members": [{"member": "F", "r²SCAN+rVV10": -0.89, "RPBE": -0.88, "rev-vdW-DF2": -0.86, "HSE06": -0.91}, {"member": "Cl", "r²SCAN+rVV10": -0.43, "RPBE": -0.4, "rev-vdW-DF2": -0.44, "HSE06": -0.41}, {"member": "Br", "r²SCAN+rVV10": -0.56, "RPBE": -0.54, "rev-vdW-DF2": -0.6, "HSE06": -0.55}], "agreement": {"margin": 0.03, "all methods": {"on_each_member's_sign": {"agree": 3, "disagree": 0}, "on_each_pair's_order": {"agree": 3, "disagree": 0}}, "RPBE against r²SCAN+rVV10": {"on_each_member's_sign": {"agree": 3, "disagree": 0}, "on_each_pair's_order": {"agree": 3, "disagree": 0}, "mean_difference": 0.02, "mean_absolute_difference_as_percent_of_the_mean_size": 3.2, "mean_absolute_difference_in_changes_between_members_as_percent_of_their_mean_size": 4.3}, "rev-vdW-DF2 against r²SCAN+rVV10": {"on_each_member's_sign": {"agree": 3, "disagree": 0}, "on_each_pair's_order": {"agree": 3, "disagree": 0}, "mean_difference": -0.00667, "mean_absolute_difference_as_percent_of_the_mean_size": 4.3, "mean_absolute_difference_in_changes_between_members_as_percent_of_their_mean_size": 15.2}, "HSE06 against r²SCAN+rVV10": {"on_each_member's_sign": {"agree": 3, "disagree": 0}, "on_each_pair's_order": {"agree": 3, "disagree": 0}, "mean_difference": 0.00333, "mean_absolute_difference_as_percent_of_the_mean_size": 2.7, "mean_absolute_difference_in_changes_between_members_as_percent_of_their_mean_size": 8.7}}}, {"quantity": "the energy to take off H₂O(g), in eV", "methods_and_checks": ["r²SCAN+rVV10. Each value is one local removal from the lowest structure that a search found, with ligands from within 5 Å. What stays behind was only relaxed, so a value is an upper bound, and can jump by several eV between members with the atom that was within reach and how well its hole heals. All the methods share those structures, so their agreement doesn't make such a jump a trend in etching. None has been checked against a measurement. RPBE, rev-vdW-DF2 and HSE06 are single points on the r²SCAN+rVV10 structures and lattice, and of those only rev-vdW-DF2 has dispersion. The cell keeps the untreated lattice, so a modified layer can be strained. Energies have no zero-point, thermal or spin–orbit terms, and none is a barrier."], "members": [{"member": "F", "note": "Bonds cut: 1 O–H. It had 2 of its 2 ligands already.", "r²SCAN+rVV10": 0.94, "RPBE": 0.57, "rev-vdW-DF2": 0.86, "HSE06": 0.73}, {"member": "Cl", "note": "Bonds cut: 1 Mo–O and 2 O–H. It had none of its 2 ligands, and took 2 from other atoms. With the rest in its lowest known form it would be 1.03 eV in r²SCAN+rVV10. Its own record lists a doubt.", "r²SCAN+rVV10": 3.8, "RPBE": 3.35, "rev-vdW-DF2": 3.74, "HSE06": 3.61}, {"member": "Br", "note": "Bonds cut: 2 O–H. It had 2 of its 2 ligands, but by the net change it left 1 of those behind, and took 1 from other atoms. With the rest in its lowest known form it would be 1.03 eV in r²SCAN+rVV10.", "r²SCAN+rVV10": 1.53, "RPBE": 1.31, "rev-vdW-DF2": 1.57, "HSE06": 1.48}], "agreement": {"margin": 0.03, "all methods": {"on_each_member's_sign": {"agree": 3, "disagree": 0}, "on_each_pair's_order": {"agree": 3, "disagree": 0}}, "RPBE against r²SCAN+rVV10": {"on_each_member's_sign": {"agree": 3, "disagree": 0}, "on_each_pair's_order": {"agree": 3, "disagree": 0}, "mean_difference": -0.347, "mean_absolute_difference_as_percent_of_the_mean_size": 16.6, "mean_absolute_difference_in_changes_between_members_as_percent_of_their_mean_size": 8.0}, "rev-vdW-DF2 against r²SCAN+rVV10": {"on_each_member's_sign": {"agree": 3, "disagree": 0}, "on_each_pair's_order": {"agree": 3, "disagree": 0}, "mean_difference": -0.0333, "mean_absolute_difference_as_percent_of_the_mean_size": 2.9, "mean_absolute_difference_in_changes_between_members_as_percent_of_their_mean_size": 4.2}, "HSE06 against r²SCAN+rVV10": {"on_each_member's_sign": {"agree": 3, "disagree": 0}, "on_each_pair's_order": {"agree": 3, "disagree": 0}, "mean_difference": -0.15, "mean_absolute_difference_as_percent_of_the_mean_size": 7.2, "mean_absolute_difference_in_changes_between_members_as_percent_of_their_mean_size": 5.6}}}]}